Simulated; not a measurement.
{"formula": "Fr2SrNb2O7", "space_group": "C2/m", "property": "effective masses", "method": {"name": "r²SCAN without spin–orbit coupling or phonons, as the bare bands' conductivity masses, averaged over each edge's carriers at 300 K", "program": "The DFT code and BoltzTraP2 26.3.1"}, "notes": ["A carrier's mass is the harmonic mean over directions.", "The distance to the next band is the least at one k-point, among the states within 0.1 eV of the edge.", "Spin–orbit coupling on its heavy atoms can change the masses markedly.", "Values are capped at 50 mₑ. A heavier mass is only rough, and the interpolation's noise can make it far too light.", "Coordinates of k are in the reciprocal axes of the conventional cell.", "The remaining notes are on the crystal's structure and ground state.", "Nearly all the compounds of Fr from which the hull is built are copies of like elements' compounds, so a missing competing phase is likelier than usual.", "The gap in r²SCAN is typically 20 to 30% too narrow, by our tests."], "caution": "Some of these results are doubtful; see the notes after them.", "structure": {"cell": {"a": 5.723, "b": 5.717, "c": 12.845, "beta": 102.62}, "sites": [["Fr", "4i", 0.189, 0, 0.3745], ["Sr", "2a", 0, 0, 0], ["Nb", "4i", 0.4037, 0, 0.8347], ["O", "2b", 0, 0.5, 0], ["O", "4i", 0.3467, 0, 0.6876], ["O", "8j", 0.1785, 0.2502, 0.849]], "relaxed_in": "r²SCAN", "starting_structure": "a guess, made by putting other elements into another crystal's structure, with its cell estimated from like compounds, by learned potentials and a fit to DFT's volumes"}, "values": {"electron_mass_mₑ": 0.62, "electron_masses_by_direction_mₑ": {"along a": 0.39, "along b": 0.44, "normal to the ab plane": "over 50"}, "electron_density_of_states_mass_mₑ": 1.3, "effective_density_of_conduction_states_at_300_K_per_cm3": 3.6e+19, "conduction_bottom_at": "zone-boundary point k = (0, 0, 0.5)", "distance_to_the_next_conduction_band_eV": 0.08, "hole_mass_mₑ": 3.2, "hole_masses_by_direction_mₑ": {"along a": 2.1, "along b": 2.1, "normal to the ab plane": "over 50"}, "hole_density_of_states_mass_mₑ": 6.6, "effective_density_of_valence_states_at_300_K_per_cm3": 4.2e+20, "valence_top_at": "zone-boundary point k = (1, 0, −0.5)", "distance_to_the_next_valence_band_eV": 0.0}, "ground_state": {"method": "r²SCAN", "program": "dft", "energy_above_hull_meV_per_atom": 9, "magnetic_order": "none"}, "notes_on_the_results": {"notes": ["Electrons, whose edge lies at the zone-boundary point k = (0, 0, 0.5): 0.39 mₑ along a, 0.44 along b and over 100000 normal to the ab plane, with a harmonic mean of 0.62. Their density-of-states mass, with all bands and valleys, is 1.27 mₑ. At the edge's own wavevector, the next band lies 0.10 eV higher. Among the states within 0.1 eV of the edge, that vertical distance falls to about 0.08 eV.", "Holes, whose edge lies at the zone-boundary point k = (1, 0, −0.5): 2.08 mₑ along a, 2.15 along b and 550 normal to the ab plane, with a harmonic mean of 3.16. Their density-of-states mass, with all bands and valleys, is 6.58 mₑ. At the edge's own wavevector, the next band lies 0.01 eV lower. Among the states within 0.1 eV of the edge, that vertical distance falls to zero."], "on_the_method": {"known_error": "We have no test on bands as narrow as its holes', whose masses depend strongly on the functional, and whose real carriers often hop as small polarons, while in our tests the electrons' masses of 12 semiconductors were 8% off HSE06's."}}, "run_times": {"this_property": ["r²SCAN single point with band energies, 5 runs (12 atoms, 48 k-points): from 8 s (bands at 86 k-points) to 29 s (bands at 320 k-points) on 16 vCPUs, summing to 83 s.", "r²SCAN single point with band energies (12 atoms, 48 k-points, bands at 1 k-point): 11 s on 4 vCPUs (Intel Xeon).", "BoltzTraP2, band interpolation and Boltzmann transport (12 atoms, 7 bands, 599 irreducible k-points): 7 s on 4 vCPUs (AMD EPYC).", "Together these used 23 vCPU-minutes."]}}